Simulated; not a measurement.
{"material": "Fm-3m PbS(111) on Fddd RuGa₂(001)", "family": "junctions of semiconductors and insulators", "design": {"substrate": "RuGa2", "film": "PbS", "fit": 1}, "method": "Our DFT code. r²SCAN+rVV10 with PAW at 480 eV and a dipole correction, on two stoichiometric slabs that meet at one interface, in vacuum. A metal's slab is about 12 Å thick, and another's about 18 to 22 Å, or less in the densest crystals. The learned potential PET-MAD, with D3, thins the strained film, relaxes each slab's far face, and searches the placings of a few stored endings. It moves a magnetic metal, and some other magnets, only as a whole, and those thin as a usual metal does. For up to three pairs of endings, DFT then relaxes up to 6 Å on each side of the interface, with the rest of the film rigid, and the same atoms of each slab alone. The values are those of the pair with the highest work of separation less the cost of its two cuts, which is the potential's less what the bare slabs gain in DFT. Band edges are the unstrained bulk crystals' in HSE06, plus spin–orbit shifts from r²SCAN in VASP where an element is as heavy as Cu (in a magnet, only with Se, Br, Te or I). They are lined up by the atoms' potentials in each slab's middle, and followed to the interface along any field there. Where a metal's carriers enter r²SCAN's own bands, they are read just behind the relaxed atoms. The crystals were relaxed once beforehand in VASP's r²SCAN+rVV10, and PET-MAD ranked their faces.", "check_against_measurements": {"summary": "The valence offsets were compared with published measurements on 103 pairs, whatever face was measured, and the conduction offsets on 40, many of them derived from measured gaps. They were 0.91 and 0.93 eV off (root mean square). Half of the valence offsets were within 0.38 eV, but 19 missed by over 1 eV, and the worst by 3.9 eV. Sorted afterwards, those with a face that is said to be made neutral by a partly filled plane, or with a warning of a field, did no better than predicting no change, and those with a gap of over 6 eV were about 1.2 eV off. The work and the dipole are unchecked. About a fifth of the library was added after this comparison: most of its magnets, ordered alloys and semimetals, every crystal of over 24 atoms, and those with Pr, Nd or a noble gas.", "properties": {"valence offset": {"bar": "missed, with a mean error in a change of 0.92 eV, against a bar of 0.35 and 1.76 for predicting no change", "least_change_taken_as_resolved": "0.95 eV"}, "conduction offset": {"bar": "missed, with a mean error in a change of 0.70 eV, against a bar of 0.35 and 1.42 for predicting no change", "least_change_taken_as_resolved": "0.95 eV"}}}, "known_limit": "Our DFT code often warns that a k-mesh, which is shifted off Γ, lacks the crystal's symmetry. For 107 bulk crystals with that warning, the HSE06 gaps were within 0.1 eV of VASP's. Its effect on the slabs is untested.", "no_result": "In the learned potential PET-MAD the two crystals' atoms mix at once, so the search found no abrupt interface.", "run_times": ["HSE06 band edges of a bulk crystal in our DFT code, 2 runs (2 to 6 atoms): 8 to 21 s each on 16 vCPUs (AMD EPYC).", "r²SCAN+rVV10 potentials and edges of a bulk crystal in our DFT code, 2 runs (2 to 6 atoms): 5 s each on 16 vCPUs (AMD EPYC)."]}